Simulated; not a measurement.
{"material": "Fm-3m Pd(111) on P6₃/mmc MoTe₂(0001)", "family": "metals on semiconductors and insulators", "design": {"substrate": "MoTe2", "film": "Pd", "fit": 1}, "method": "One abrupt interface between two stoichiometric slabs in vacuum, at 0 K, with the film strained to the substrate. Indices are on the axes of each space group's standard setting. Each crystal was relaxed beforehand in r²SCAN+rVV10 in VASP. The learned potential PET-MAD ranked its faces and endings, and with D3 chose the arrangement, and but for magnetic metals and some other magnets set the film's thinning and inner displacements and each slab's far face, which DFT holds as they are. r²SCAN+rVV10 in our DFT code (PAW, 480 eV, dipole correction) relaxed up to 6 Å on each side of the interface, and the same atoms of each slab alone, for up to three pairs of endings. The values are those of the pair with the highest work of separation less the cost of its two cuts, which is the potential's less what the bare slabs gain in DFT. Band edges are those of the unstrained bulk crystals in HSE06, plus any spin–orbit shift from r²SCAN in VASP, lined up by the atoms' potentials in each slab's middle, and followed to the interface along any field there.", "check_against_measurements": {"summary": "The barriers were compared with published measurements on 249 pairs, whatever face was measured and with a pair's two barriers related by its measured gap, and were 0.45 eV off for electrons and 0.53 for holes (root mean square), with the largest misses on wide gaps. Their differences between two substrates under one metal beat predicting none, though for electrons only narrowly without the gaps of over 5 eV, but those between two metals on one substrate didn't: they were 0.44 eV off against 0.38, though 70% of those measured at 0.2 eV or more had the right sign. The works were compared with those of 62 pairs, mostly from liquid drops on ceramics or glass and then raised by 28% (the median by which the solid metals' calculated surface energies exceed their liquids' measured surface tensions), and were 0.76 J/m² too high on average, most of all on nitrides, SiC and diamond, and their differences were worse than predicting none (1.04 against 0.54 J/m²). The dipole is unchecked. Where two metals' barriers were calculated to differ by 0.65 eV or more, the measured difference was typically a third of that, so a ranking of metals is the calculation's, and may not hold in real contacts. The 25 electron barriers that were calculated at 0.6 eV or less, with 1.5 eV or more for holes, were 0.5 eV too low on average. About a fifth of the library was added after this comparison: most of its magnets, ordered alloys and semimetals, every crystal of over 24 atoms, and those with Pr, Nd or a noble gas. Eleven electron barriers with those metals, seven of them Cr's, were then 0.77 eV off, or 0.43 without Cr on BN, which was 2.2 eV too low. Three more were stopped unfinished.", "properties": {"electron barrier": {"bar": "missed, with an error in a change of substrate of 0.63 eV, against a bar of 0.40 and 1.31 for predicting no change", "least_change_taken_as_resolved": "0.65 eV"}, "hole barrier": {"bar": "missed, with an error in a change of substrate of 0.80 eV, against a bar of 0.40 and 1.71 for predicting no change", "least_change_taken_as_resolved": "0.8 eV"}}, "failed": {"a barrier's change between two metals on one substrate": "an error of 0.44 eV, against a bar of 0.40 and 0.38 for predicting no change", "work of separation": "an error in a change of 1.04 J/m², against a bar of 0.45 and 0.54 for predicting no change"}}, "known_limit": "Against measurements of liquid metals on crystals with a gap, this method's works of separation did worse than predicting no change. They are those of ideal, clean faces, and can be many times the measured ones, above all on diamond, SiC and nitrides.", "warnings": ["Nothing tests how far the two crystals would react in time, or whether this interface could be grown. Other faces, endings or oxygen contents can give very different values."], "substrate": {"formula": "MoTe2", "space_group": "P6_3/mmc", "lattice_lengths_A": [3.546, 3.546, 14.239], "face": "(0001)", "cells_in_the_ending": 1, "outer_planes_before_relaxing": "Te, Mo at 1.8 Å", "on_the_relaxed_bare_face": "each element's outermost atom lies at a depth of 0.0 Å for Te and 1.8 Å for Mo", "hse06_gap_eV": 1.21, "r2scan_rvv10_gap_without_spin_orbit_coupling_eV": 0.9, "spin_orbit_coupling_included": true, "bare_ionisation_energy_eV": 5.14, "bare_electron_affinity_eV": 3.93}, "film": {"formula": "Pd", "space_group": "Fm-3m", "lattice_lengths_A": [3.897, 3.897, 3.897], "face": "(111)", "cells_in_the_ending": 1, "outer_planes_before_relaxing": "Pd, Pd at 2.3 Å", "note": "The lattice lengths are the unstrained crystal's, and the bare levels the strained film's.", "bare_work_function_eV": 5.4}, "fit": "7 cells of Pd(111) on 4 of MoTe₂(0001), with [12-3] along [11-20], in 43.6 Å² and 90 atoms; the film is strained by −2.7% and −2.7% in the plane and +2.9% along its normal", "values": {"electron_barrier_eV": 0.6, "hole_barrier_eV": 0.61, "work_of_separation_J_per_m2": 1.55, "shortest_distance_across_A": 2.55, "interface_dipole_eV": 0.87}, "standard_errors": {}, "definitions": {"electron_barrier_eV": "The substrate's conduction edge less the Fermi level.", "hole_barrier_eV": "The Fermi level less the substrate's valence edge.", "work_of_separation_J_per_m2": "The energy to part the interface into two relaxed slabs, with the film still strained.", "shortest_distance_across_A": "The shortest distance between an atom of the substrate and one of the film.", "interface_dipole_eV": "How far joining raises the film's levels against the substrate's, from where a common vacuum level puts them."}, "search": ["the learned potential PET-MAD, with D3's dispersion, relaxed 32 placings, and has a work of separation of 1.78 J/m² for this one", "MoTe₂ ends, before relaxing and in one cell of its face, in Te, Mo at 1.8 Å"], "other_endings": [], "bonding": "shortest distance across 2.55 Å (Pd–Te, the film's atom first); contacts within 1.17 times their covalent radii and 0.7 Å of both atoms' shortest: Pd–Te 16.1 per nm² at 2.55–2.75 Å", "structure": {"cell_A": [[7.092, 0.0, 0.0], [-3.546, 6.142, 0.0], [0.0, 0.0, 51.84]], "symbols": "Te Mo Te Te Mo Te Te Mo Te Te Mo Te Te Mo Te Te Mo Te Te Mo Te Te Mo Te Te Mo Te Te Mo Te Te Mo Te Te Mo Te Te Mo Te Te Mo Te Te Mo Te Te Mo Te Pd Pd Pd Pd Pd Pd Pd Pd Pd Pd Pd Pd Pd Pd Pd Pd Pd Pd Pd Pd Pd Pd Pd Pd Pd Pd Pd Pd Pd Pd Pd Pd Pd Pd Pd Pd Pd Pd Pd Pd Pd Pd", "substrate_atoms": 48, "positions_from_the_learned_potential_A": [[1.77, 1.02, 6.53], [-0.01, 2.05, 8.32], [1.77, 1.02, 10.11], [0.0, 2.05, 13.59], [1.77, 1.02, 15.39], [0.0, 2.05, 17.18], [1.77, 1.02, 20.71], [0.0, 2.05, 22.51], [1.77, 1.02, 24.3], [0.0, 2.04, 27.79], [1.78, 1.06, 29.58], [0.02, 2.03, 31.42], [-0.0, 4.09, 6.53], [-1.78, 5.12, 8.32], [-0.01, 4.09, 10.11], [-1.77, 5.12, 13.59], [0.0, 4.09, 15.39], [-1.77, 5.12, 17.18], [0.0, 4.09, 20.71], [-1.77, 5.12, 22.51], [0.0, 4.09, 24.3], [-1.76, 5.12, 27.81], [0.04, 4.07, 29.58], [-1.77, 5.12, 31.29], [5.31, 1.02, 6.53], [3.54, 2.05, 8.32], [5.31, 1.02, 10.11], [3.55, 2.05, 13.59], [5.32, 1.02, 15.39], [3.55, 2.05, 17.18], [5.32, 1.02, 20.71], [3.55, 2.05, 22.51], [5.32, 1.02, 24.3], [3.56, 2.05, 27.79], [5.32, 1.03, 29.59], [3.56, 2.07, 31.41], [3.54, 4.09, 6.53], [1.77, 5.12, 8.32], [3.54, 4.09, 10.11], [1.77, 5.12, 13.59], [3.55, 4.09, 15.39], [1.77, 5.12, 17.18], [3.55, 4.09, 20.71], [1.77, 5.12, 22.51], [3.55, 4.09, 24.3], [1.77, 5.13, 27.78], [3.51, 4.09, 29.58], [1.75, 5.12, 31.42], [3.31, 2.8, 45.31], [3.82, 1.34, 42.99], [0.78, 6.02, 40.7], [3.31, 2.8, 38.41], [3.81, 1.33, 36.11], [4.82, 2.51, 33.79], [1.28, 4.56, 45.31], [1.79, 3.09, 42.99], [2.29, 1.63, 40.7], [1.28, 4.56, 38.41], [1.78, 3.09, 36.12], [2.79, 4.27, 33.8], [0.78, 1.92, 45.31], [1.28, 0.46, 42.99], [-1.76, 5.14, 40.7], [0.77, 1.93, 38.41], [1.28, 0.47, 36.1], [2.29, 1.63, 33.79], [2.8, 0.17, 45.31], [-0.24, 4.85, 42.99], [0.27, 3.39, 40.7], [2.8, 0.17, 38.41], [-0.24, 4.84, 36.11], [0.77, 6.02, 33.79], [-1.25, 3.68, 45.31], [-0.74, 2.21, 42.99], [-0.24, 0.76, 40.7], [-1.25, 3.68, 38.41], [-0.76, 2.22, 36.11], [0.26, 3.38, 33.79], [5.34, 1.05, 45.31], [2.3, 5.72, 42.99], [2.8, 4.26, 40.7], [5.33, 1.05, 38.41], [2.3, 5.73, 36.11], [-0.24, 0.76, 33.79], [3.82, 5.43, 45.31], [4.32, 3.97, 42.99], [4.83, 2.51, 40.7], [3.81, 5.44, 38.41], [4.31, 3.97, 36.11], [-1.77, 5.14, 33.83]], "relaxed_positions_A": [[1.77, 1.02, 6.53], [-0.01, 2.05, 8.32], [1.77, 1.02, 10.11], [0.0, 2.05, 13.59], [1.77, 1.02, 15.39], [0.0, 2.05, 17.18], [1.77, 1.02, 20.71], [0.0, 2.05, 22.51], [1.77, 1.02, 24.3], [0.0, 2.05, 27.77], [1.78, 1.06, 29.56], [0.01, 2.04, 31.39], [-0.0, 4.09, 6.53], [-1.78, 5.12, 8.32], [-0.01, 4.09, 10.11], [-1.77, 5.12, 13.59], [0.0, 4.09, 15.39], [-1.77, 5.12, 17.18], [0.0, 4.09, 20.71], [-1.77, 5.12, 22.51], [0.0, 4.09, 24.3], [-1.77, 5.12, 27.79], [0.03, 4.08, 29.56], [-1.77, 5.12, 31.28], [5.31, 1.02, 6.53], [3.54, 2.05, 8.32], [5.31, 1.02, 10.11], [3.55, 2.05, 13.59], [5.32, 1.02, 15.39], [3.55, 2.05, 17.18], [5.32, 1.02, 20.71], [3.55, 2.05, 22.51], [5.32, 1.02, 24.3], [3.56, 2.05, 27.77], [5.33, 1.03, 29.57], [3.56, 2.06, 31.39], [3.54, 4.09, 6.53], [1.77, 5.12, 8.32], [3.54, 4.09, 10.11], [1.77, 5.12, 13.59], [3.55, 4.09, 15.39], [1.77, 5.12, 17.18], [3.55, 4.09, 20.71], [1.77, 5.12, 22.51], [3.55, 4.09, 24.3], [1.77, 5.13, 27.77], [3.52, 4.09, 29.56], [1.77, 5.13, 31.39], [3.31, 2.8, 45.36], [3.82, 1.34, 43.04], [0.78, 6.02, 40.75], [3.31, 2.8, 38.44], [3.81, 1.33, 36.13], [4.81, 2.51, 33.78], [1.29, 4.56, 45.36], [1.79, 3.1, 43.04], [2.3, 1.64, 40.75], [1.28, 4.56, 38.44], [1.78, 3.09, 36.13], [2.78, 4.27, 33.79], [0.78, 1.93, 45.36], [1.29, 0.46, 43.04], [-1.75, 5.15, 40.75], [0.77, 1.93, 38.44], [1.28, 0.47, 36.13], [2.31, 1.63, 33.79], [2.81, 0.17, 45.36], [-0.23, 4.85, 43.04], [0.27, 3.39, 40.75], [2.8, 0.17, 38.44], [-0.24, 4.84, 36.13], [0.77, 6.01, 33.78], [-1.25, 3.68, 45.36], [-0.74, 2.22, 43.04], [-0.23, 0.76, 40.75], [-1.26, 3.68, 38.44], [-0.76, 2.22, 36.14], [0.26, 3.36, 33.79], [5.34, 1.05, 45.36], [2.3, 5.73, 43.04], [2.8, 4.27, 40.75], [5.33, 1.05, 38.45], [2.3, 5.73, 36.13], [-0.24, 0.76, 33.79], [3.82, 5.44, 45.36], [4.33, 3.97, 43.04], [4.83, 2.51, 40.75], [3.81, 5.44, 38.44], [4.31, 3.97, 36.13], [-1.76, 5.14, 33.84]], "largest_force_eV_per_A": 0.011}, "run_times": ["structure search with the learned potential PET-MAD and D3 (90 atoms): 81 s on 16 vCPUs (AMD EPYC).", "r²SCAN+rVV10 potentials and edges of a bulk crystal in our DFT code (6 atoms): 4 s on 16 vCPUs (AMD EPYC).", "HSE06 band edges of a bulk crystal in our DFT code (6 atoms): 31 s on 16 vCPUs (Intel Xeon).", "r²SCAN+rVV10 relaxation of a slab in our DFT code, 3 runs (42 to 90 atoms): 46 to 655 s each on 16 vCPUs (Intel Xeon).", "r²SCAN+rVV10 single point of a slab in our DFT code, 3 runs (42 to 90 atoms): 96 to 410 s each on 16 vCPUs (Intel Xeon)."]}